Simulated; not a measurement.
{"material": "P2₁/m NbSe₃(001) on Pm-3m CsHgF₃(100)", "family": "metals on semiconductors and insulators", "design": {"substrate": "CsHgF3", "film": "NbSe3", "fit": 1}, "method": "One abrupt interface between two stoichiometric slabs in vacuum, at 0 K, with the film strained to the substrate. Indices are on the axes of each space group's standard setting. Each crystal was relaxed beforehand in r²SCAN+rVV10 in VASP. The learned potential PET-MAD ranked its faces and endings, and with D3 chose the arrangement, and but for magnetic metals and some other magnets set the film's thinning and inner displacements and each slab's far face, which DFT holds as they are. r²SCAN+rVV10 in our DFT code (PAW, 480 eV, dipole correction) relaxed up to 6 Å on each side of the interface, and the same atoms of each slab alone, for up to three pairs of endings. The values are those of the pair with the highest work of separation less the cost of its two cuts, which is the potential's less what the bare slabs gain in DFT. Band edges are those of the unstrained bulk crystals in HSE06, plus any spin–orbit shift from r²SCAN in VASP, lined up by the atoms' potentials in each slab's middle, and followed to the interface along any field there.", "check_against_measurements": {"summary": "The barriers were compared with published measurements on 249 pairs, whatever face was measured and with a pair's two barriers related by its measured gap, and were 0.45 eV off for electrons and 0.53 for holes (root mean square), with the largest misses on wide gaps. Their differences between two substrates under one metal beat predicting none, though for electrons only narrowly without the gaps of over 5 eV, but those between two metals on one substrate didn't: they were 0.44 eV off against 0.38, though 70% of those measured at 0.2 eV or more had the right sign. The works were compared with those of 62 pairs, mostly from liquid drops on ceramics or glass and then raised by 28% (the median by which the solid metals' calculated surface energies exceed their liquids' measured surface tensions), and were 0.76 J/m² too high on average, most of all on nitrides, SiC and diamond, and their differences were worse than predicting none (1.04 against 0.54 J/m²). The dipole is unchecked. Where two metals' barriers were calculated to differ by 0.65 eV or more, the measured difference was typically a third of that, so a ranking of metals is the calculation's, and may not hold in real contacts. The 25 electron barriers that were calculated at 0.6 eV or less, with 1.5 eV or more for holes, were 0.5 eV too low on average. About a fifth of the library was added after this comparison: most of its magnets, ordered alloys and semimetals, every crystal of over 24 atoms, and those with Pr, Nd or a noble gas. Eleven electron barriers with those metals, seven of them Cr's, were then 0.77 eV off, or 0.43 without Cr on BN, which was 2.2 eV too low. Three more were stopped unfinished.", "properties": {"electron barrier": {"bar": "missed, with an error in a change of substrate of 0.63 eV, against a bar of 0.40 and 1.31 for predicting no change", "least_change_taken_as_resolved": "0.65 eV"}, "hole barrier": {"bar": "missed, with an error in a change of substrate of 0.80 eV, against a bar of 0.40 and 1.71 for predicting no change", "least_change_taken_as_resolved": "0.8 eV"}}, "failed": {"a barrier's change between two metals on one substrate": "an error of 0.44 eV, against a bar of 0.40 and 0.38 for predicting no change", "work of separation": "an error in a change of 1.04 J/m², against a bar of 0.45 and 0.54 for predicting no change"}}, "known_limit": "Against measurements of liquid metals on crystals with a gap, this method's works of separation did worse than predicting no change. They are those of ideal, clean faces, and can be many times the measured ones, above all on diamond, SiC and nitrides.", "warnings": ["Nothing tests how far the two crystals would react in time, or whether this interface could be grown. Other faces, endings or oxygen contents can give very different values."], "caution": "Some of these results are doubtful; see the notes after them.", "substrate": {"formula": "CsHgF3", "space_group": "Pm-3m", "lattice_lengths_A": [4.573, 4.573, 4.573], "face": "(100)", "cells_in_the_ending": 1, "outer_planes_before_relaxing": "HgF₂, CsF at 2.3 Å", "on_the_relaxed_bare_face": "each element's outermost atom lies at a depth of 0.0 Å for Hg, 0.0 Å for F and 2.3 Å for Cs", "hse06_gap_eV": 2.33, "r2scan_rvv10_gap_without_spin_orbit_coupling_eV": 1.19, "spin_orbit_coupling_included": true, "bare_ionisation_energy_eV": 6.99, "bare_electron_affinity_eV": 4.65}, "film": {"formula": "NbSe3", "space_group": "P2_1/m", "lattice_lengths_A": [10.082, 3.496, 15.575], "face": "(001)", "cells_in_the_ending": 1, "outer_planes_before_relaxing": "Se₃, Nb at 0.8 Å, Nb at 2.0 Å, Se₃ at 2.6 Å", "on_the_relaxed_bare_face": "each element's outermost atom lies at a depth of 0.0 Å for Se and 1.7 Å for Nb", "note": "The lattice lengths are the unstrained crystal's, and the bare levels the strained film's.", "bare_work_function_eV": 4.69}, "fit": "3 cells of NbSe₃(001) on 5 of CsHgF₃(100), with [010] along [012], in 104.5 Å² and 197 atoms; the film is strained by +1.4% and −2.5% in the plane and +1.1% along its normal", "values": {"electron_barrier_eV": 0.35, "hole_barrier_eV": 1.98, "work_of_separation_J_per_m2": 0.92, "shortest_distance_across_A": 2.01, "interface_dipole_eV": -0.32}, "standard_errors": {"electron_barrier_eV": 0.2, "hole_barrier_eV": 0.2, "interface_dipole_eV": 0.2}, "definitions": {"electron_barrier_eV": "The substrate's conduction edge less the Fermi level.", "hole_barrier_eV": "The Fermi level less the substrate's valence edge.", "work_of_separation_J_per_m2": "The energy to part the interface into two relaxed slabs, with the film still strained.", "shortest_distance_across_A": "The shortest distance between an atom of the substrate and one of the film.", "interface_dipole_eV": "How far joining raises the film's levels against the substrate's, from where a common vacuum level puts them.", "standard_errors": "Rough allowances for tied endings, a field in a slab, charge in r²SCAN's bands or a semimetal's gap on the k-mesh. They aren't statistical, and leave out the method's own error."}, "search": ["the learned potential PET-MAD, with D3's dispersion, relaxed 64 placings of 4 pairs of endings, and has a work of separation of 0.83 J/m² for this one", "CsHgF₃ ends, before relaxing and in one cell of its face, in HgF₂, CsF at 2.3 Å", "NbSe₃ ends, before relaxing and in one cell of its face, in Se₃, Nb at 0.8 Å, Nb at 2.0 Å, Se₃ at 2.6 Å"], "other_endings": ["in the same DFT with NbSe₃ ending in Se, Se₂ at 0.5 Å, Nb at 1.0 Å, Nb at 2.3 Å, which ranks 0.39 J/m² behind: electron barrier 1.35 eV, hole barrier 0.98 eV, dipole −0.65 eV and work of separation 0.53 J/m², with a bare work function of 5.35 eV for NbSe₃ and Se–Hg nearest across (its joined cell's furthest atom, of F, moved 0.52 Å)", "in the same DFT with CsHgF₃ ending in CsF, HgF₂ at 2.3 Å, which ranks 0.67 J/m² behind: electron barrier 0.44 eV, hole barrier 1.89 eV, dipole +0.61 eV and work of separation 0.25 J/m², with a bare ionisation energy of 5.97 eV for CsHgF₃ and Se–F nearest across (its joined cell's furthest atom, of Se, moved 0.82 Å; less sure, for a field in a slab and a rearranged bare slab)"], "bonding": "shortest distance across 2.01 Å (Nb–F, the film's atom first); contacts within 1.17 times their covalent radii and 0.7 Å of both atoms' shortest: Nb–F 1.9 per nm² at 2.01–2.02 Å, Se–Hg 1.9 per nm² at 2.52–2.89 Å, Nb–Hg 1.0 per nm² at 2.86 Å", "structure": {"cell_A": [[4.573, 9.145, 0.0], [-9.145, 4.573, 0.0], [0.0, 0.0, 50.4]], "symbols": "Cs F Hg F F Cs F Hg F F Cs F Hg F F Cs F Hg F F Cs F Hg F F Cs F Hg F F Cs F Hg F F Cs F Hg F F Cs F Hg F F Cs F Hg F F Cs F Hg F F Cs F Hg F F Cs F Hg F F Cs F Hg F F Cs F Hg F F Cs F Hg F F Cs F Hg F F Cs F Hg F F Cs F Hg F F Cs F Hg F F Cs F Hg F F Cs F Hg F F Cs F Hg F F Cs F Hg F F Cs F Hg F F Se Se Se Nb Nb Se Se Se Se Se Se Nb Nb Se Se Se Se Se Se Nb Nb Se Se Se Se Se Se Nb Nb Se Se Se Se Se Se Nb Nb Se Se Se Se Se Se Nb Nb Se Se Se Se Se Se Nb Nb Se Se Se Se Se Se Nb Nb Se Se Se Se Se Se Nb Nb Se Se Se", "substrate_atoms": 125, "positions_from_the_learned_potential_A": [[-4.58, 4.57, 7.33], [-2.29, 6.86, 7.12], [-2.29, 6.86, 9.36], [-4.58, 6.85, 9.41], [-2.29, 4.57, 9.41], [-4.58, 4.57, 11.7], [-2.29, 6.86, 11.65], [-2.29, 6.86, 13.94], [-4.57, 6.86, 13.94], [-2.29, 4.57, 13.94], [-4.57, 4.57, 16.23], [-2.29, 6.86, 16.23], [-2.29, 6.86, 18.51], [-4.57, 6.86, 18.51], [-2.29, 4.57, 18.51], [-4.57, 4.57, 20.8], [-2.29, 6.86, 20.8], [-2.29, 6.86, 23.08], [-4.57, 6.86, 23.08], [-2.29, 4.57, 23.08], [-4.52, 4.48, 25.28], [-2.3, 6.8, 25.35], [-2.28, 6.9, 27.66], [-4.41, 6.71, 27.58], [-2.22, 4.41, 27.79], [-4.58, 9.14, 7.33], [-2.29, 11.43, 7.12], [-2.29, 11.43, 9.36], [-4.58, 11.42, 9.41], [-2.29, 9.15, 9.41], [-4.58, 9.14, 11.7], [-2.29, 11.43, 11.65], [-2.29, 11.43, 13.94], [-4.57, 11.43, 13.94], [-2.29, 9.15, 13.94], [-4.57, 9.15, 16.23], [-2.29, 11.43, 16.23], [-2.29, 11.43, 18.51], [-4.57, 11.43, 18.51], [-2.29, 9.15, 18.51], [-4.57, 9.15, 20.8], [-2.29, 11.43, 20.8], [-2.29, 11.43, 23.08], [-4.57, 11.43, 23.08], [-2.29, 9.15, 23.08], [-4.51, 9.11, 25.26], [-2.14, 11.27, 25.3], [-2.44, 11.48, 27.64], [-4.53, 11.41, 26.95], [-2.62, 9.19, 27.75], [4.57, 9.14, 7.33], [-6.87, 6.86, 7.12], [-6.86, 6.86, 9.36], [-0.0, 2.27, 9.41], [-6.87, 4.57, 9.41], [4.57, 9.14, 11.7], [-6.86, 6.86, 11.65], [-6.86, 6.86, 13.94], [0.0, 2.29, 13.94], [-6.86, 4.57, 13.94], [0.0, 0.0, 16.23], [-6.86, 6.86, 16.23], [-6.86, 6.86, 18.51], [0.0, 2.29, 18.51], [-6.86, 4.57, 18.51], [0.0, 0.0, 20.8], [-6.86, 6.86, 20.8], [-6.86, 6.86, 23.08], [0.0, 2.29, 23.08], [-6.86, 4.57, 23.08], [4.49, 9.15, 25.25], [-6.97, 7.17, 25.61], [-6.76, 6.67, 27.66], [-0.19, 1.41, 28.71], [-6.86, 4.51, 27.03], [-0.01, 4.57, 7.33], [2.28, 6.86, 7.12], [2.28, 6.86, 9.36], [-0.0, 6.85, 9.41], [2.28, 4.57, 9.41], [-0.0, 4.57, 11.7], [2.28, 6.86, 11.65], [2.29, 6.86, 13.94], [0.0, 6.86, 13.94], [2.29, 4.57, 13.94], [0.0, 4.57, 16.23], [2.29, 6.86, 16.23], [2.29, 6.86, 18.51], [0.0, 6.86, 18.51], [2.29, 4.57, 18.51], [0.0, 4.57, 20.8], [2.29, 6.86, 20.8], [2.29, 6.86, 23.08], [0.0, 6.86, 23.08], [2.29, 4.57, 23.08], [-0.01, 4.71, 25.39], [2.15, 6.8, 25.6], [2.47, 6.97, 27.87], [-0.18, 6.9, 27.65], [1.11, 4.18, 28.76], [-0.01, 9.14, 7.33], [-2.29, 2.29, 7.12], [-2.29, 2.29, 9.36], [-0.0, 11.42, 9.41], [2.28, 9.15, 9.41], [-0.0, 9.14, 11.7], [-2.29, 2.28, 11.65], [-2.29, 2.29, 13.94], [-0.0, 11.43, 13.94], [2.29, 9.15, 13.94], [0.0, 9.15, 16.23], [-2.29, 2.29, 16.23], [-2.29, 2.29, 18.51], [-0.0, 11.43, 18.51], [2.29, 9.15, 18.51], [0.0, 9.15, 20.8], [-2.29, 2.29, 20.8], [-2.29, 2.29, 23.08], [-0.0, 11.43, 23.08], [2.29, 9.15, 23.08], [-0.07, 9.11, 25.38], [-2.11, 2.46, 25.34], [-2.45, 2.35, 27.62], [-0.21, 11.38, 27.64], [2.15, 9.42, 27.35], [-3.26, 6.48, 43.28], [-0.47, 5.08, 42.61], [-6.28, 9.88, 42.49], [-1.4, 7.45, 41.83], [1.31, 4.18, 40.7], [-2.99, 6.34, 40.09], [-5.29, 9.39, 40.34], [0.44, 6.52, 39.88], [1.39, 4.13, 37.94], [-2.02, 5.87, 37.58], [-4.4, 8.93, 37.64], [0.51, 6.5, 37.16], [-5.93, 7.8, 35.86], [-1.07, 5.39, 35.38], [2.26, 5.6, 35.23], [-3.65, 8.54, 34.78], [-6.16, 7.91, 32.85], [1.01, 6.18, 32.48], [-2.76, 6.23, 32.57], [-3.77, 8.64, 32.05], [1.28, 4.2, 30.75], [0.3, 6.61, 30.26], [-3.53, 6.59, 30.4], [-5.4, 9.39, 29.99], [-4.79, 3.44, 43.28], [-1.99, 2.03, 42.61], [-7.8, 6.83, 42.49], [-2.92, 4.41, 41.83], [-0.22, 1.13, 40.7], [-4.52, 3.3, 40.09], [-6.81, 6.34, 40.34], [-1.09, 3.48, 39.88], [-0.13, 1.09, 37.94], [-3.55, 2.82, 37.58], [-5.92, 5.88, 37.64], [-1.02, 3.45, 37.16], [-7.45, 4.75, 35.86], [-2.59, 2.34, 35.38], [0.73, 2.55, 35.23], [-5.18, 5.49, 34.78], [-7.7, 4.85, 32.81], [-0.4, 3.09, 32.52], [-4.33, 3.15, 32.53], [-5.28, 5.56, 32.07], [-0.2, 1.19, 30.71], [-1.33, 3.58, 30.43], [-5.09, 3.54, 30.37], [-6.9, 6.39, 30.15], [-1.74, 9.53, 43.28], [1.06, 8.13, 42.61], [-4.75, 12.93, 42.49], [0.13, 10.5, 41.83], [2.83, 7.23, 40.7], [-1.47, 9.39, 40.09], [-3.76, 12.44, 40.34], [1.96, 9.57, 39.88], [2.91, 7.18, 37.94], [-0.5, 8.92, 37.58], [-2.88, 11.97, 37.64], [2.03, 9.54, 37.16], [-4.4, 10.85, 35.86], [0.45, 8.43, 35.38], [3.78, 8.65, 35.23], [-2.13, 11.59, 34.78], [-4.66, 10.95, 32.84], [2.57, 9.26, 32.34], [-1.26, 9.28, 32.56], [-2.3, 11.64, 32.04], [2.79, 7.07, 30.75], [1.95, 9.46, 30.07], [-1.97, 9.59, 30.36], [-3.93, 12.46, 30.01]], "relaxed_positions_A": [[-4.58, 4.57, 7.33], [-2.29, 6.86, 7.12], [-2.29, 6.86, 9.36], [-4.58, 6.85, 9.41], [-2.29, 4.57, 9.41], [-4.58, 4.57, 11.7], [-2.29, 6.86, 11.65], [-2.29, 6.86, 13.94], [-4.57, 6.86, 13.94], [-2.29, 4.57, 13.94], [-4.57, 4.57, 16.23], [-2.29, 6.86, 16.23], [-2.29, 6.86, 18.51], [-4.57, 6.86, 18.51], [-2.29, 4.57, 18.51], [-4.57, 4.57, 20.8], [-2.29, 6.86, 20.8], [-2.29, 6.86, 23.08], [-4.57, 6.86, 23.08], [-2.29, 4.57, 23.08], [-4.51, 4.5, 25.26], [-2.31, 6.81, 25.32], [-2.28, 6.92, 27.63], [-4.39, 6.74, 27.57], [-2.24, 4.44, 27.71], [-4.58, 9.14, 7.33], [-2.29, 11.43, 7.12], [-2.29, 11.43, 9.36], [-4.58, 11.42, 9.41], [-2.29, 9.15, 9.41], [-4.58, 9.14, 11.7], [-2.29, 11.43, 11.65], [-2.29, 11.43, 13.94], [-4.57, 11.43, 13.94], [-2.29, 9.15, 13.94], [-4.57, 9.15, 16.23], [-2.29, 11.43, 16.23], [-2.29, 11.43, 18.51], [-4.57, 11.43, 18.51], [-2.29, 9.15, 18.51], [-4.57, 9.15, 20.8], [-2.29, 11.43, 20.8], [-2.29, 11.43, 23.08], [-4.57, 11.43, 23.08], [-2.29, 9.15, 23.08], [-4.52, 9.11, 25.26], [-2.1, 11.26, 25.28], [-2.46, 11.51, 27.59], [-4.53, 11.41, 26.84], [-2.57, 9.23, 27.71], [4.57, 9.14, 7.33], [-6.87, 6.86, 7.12], [-6.86, 6.86, 9.36], [-0.0, 2.27, 9.41], [-6.87, 4.57, 9.41], [4.57, 9.14, 11.7], [-6.86, 6.86, 11.65], [-6.86, 6.86, 13.94], [0.0, 2.29, 13.94], [-6.86, 4.57, 13.94], [0.0, 0.0, 16.23], [-6.86, 6.86, 16.23], [-6.86, 6.86, 18.51], [0.0, 2.29, 18.51], [-6.86, 4.57, 18.51], [0.0, 0.0, 20.8], [-6.86, 6.86, 20.8], [-6.86, 6.86, 23.08], [0.0, 2.29, 23.08], [-6.86, 4.57, 23.08], [4.46, 9.18, 25.23], [-6.95, 7.15, 25.55], [-6.77, 6.66, 27.62], [-0.18, 1.3, 28.66], [-6.86, 4.52, 26.93], [-0.01, 4.57, 7.33], [2.28, 6.86, 7.12], [2.28, 6.86, 9.36], [-0.0, 6.85, 9.41], [2.28, 4.57, 9.41], [-0.0, 4.57, 11.7], [2.28, 6.86, 11.65], [2.29, 6.86, 13.94], [0.0, 6.86, 13.94], [2.29, 4.57, 13.94], [0.0, 4.57, 16.23], [2.29, 6.86, 16.23], [2.29, 6.86, 18.51], [0.0, 6.86, 18.51], [2.29, 4.57, 18.51], [0.0, 4.57, 20.8], [2.29, 6.86, 20.8], [2.29, 6.86, 23.08], [0.0, 6.86, 23.08], [2.29, 4.57, 23.08], [0.01, 4.71, 25.38], [2.16, 6.83, 25.51], [2.5, 7.01, 27.86], [-0.2, 6.9, 27.52], [1.15, 4.09, 28.71], [-0.01, 9.14, 7.33], [-2.29, 2.29, 7.12], [-2.29, 2.29, 9.36], [-0.0, 11.42, 9.41], [2.28, 9.15, 9.41], [-0.0, 9.14, 11.7], [-2.29, 2.28, 11.65], [-2.29, 2.29, 13.94], [0.0, 11.43, 13.94], [2.29, 9.15, 13.94], [0.0, 9.15, 16.23], [-2.29, 2.29, 16.23], [-2.29, 2.29, 18.51], [0.0, 11.43, 18.51], [2.29, 9.15, 18.51], [0.0, 9.15, 20.8], [-2.29, 2.29, 20.8], [-2.29, 2.29, 23.08], [0.0, 11.43, 23.08], [2.29, 9.15, 23.08], [-0.06, 9.11, 25.35], [-2.11, 2.49, 25.31], [-2.45, 2.38, 27.61], [-0.22, 11.44, 27.62], [2.13, 9.49, 27.28], [-3.23, 6.43, 43.23], [-0.44, 5.02, 42.56], [-6.25, 9.83, 42.44], [-1.37, 7.4, 41.79], [1.34, 4.13, 40.65], [-2.96, 6.29, 40.04], [-5.26, 9.34, 40.29], [0.47, 6.47, 39.83], [1.42, 4.08, 37.89], [-1.99, 5.82, 37.53], [-4.37, 8.87, 37.59], [0.54, 6.44, 37.11], [-5.9, 7.74, 35.81], [-1.04, 5.33, 35.33], [2.29, 5.55, 35.18], [-3.62, 8.49, 34.74], [-6.15, 7.86, 32.82], [1.06, 6.13, 32.42], [-2.74, 6.17, 32.5], [-3.76, 8.56, 32.01], [1.27, 4.13, 30.72], [0.38, 6.54, 30.16], [-3.54, 6.53, 30.33], [-5.39, 9.33, 29.95], [-4.76, 3.38, 43.23], [-1.96, 1.98, 42.56], [-7.77, 6.78, 42.44], [-2.89, 4.35, 41.79], [-0.18, 1.08, 40.65], [-4.49, 3.24, 40.04], [-6.78, 6.29, 40.29], [-1.06, 3.42, 39.83], [-0.1, 1.03, 37.89], [-3.52, 2.77, 37.53], [-5.89, 5.82, 37.59], [-0.99, 3.39, 37.11], [-7.42, 4.7, 35.81], [-2.56, 2.28, 35.33], [0.76, 2.5, 35.18], [-5.14, 5.44, 34.74], [-7.69, 4.8, 32.78], [-0.4, 3.04, 32.49], [-4.29, 3.1, 32.5], [-5.25, 5.5, 32.04], [-0.21, 1.12, 30.66], [-1.3, 3.53, 30.35], [-5.04, 3.48, 30.32], [-6.89, 6.34, 30.12], [-1.71, 9.48, 43.23], [1.09, 8.07, 42.56], [-4.72, 12.88, 42.44], [0.16, 10.45, 41.79], [2.86, 7.18, 40.65], [-1.44, 9.34, 40.04], [-3.73, 12.38, 40.29], [1.99, 9.52, 39.83], [2.94, 7.13, 37.89], [-0.47, 8.87, 37.53], [-2.85, 11.92, 37.59], [2.06, 9.49, 37.11], [-4.37, 10.79, 35.81], [0.48, 8.38, 35.33], [3.81, 8.6, 35.18], [-2.1, 11.54, 34.74], [-4.64, 10.9, 32.81], [2.61, 9.19, 32.33], [-1.25, 9.23, 32.52], [-2.24, 11.6, 32.0], [2.84, 7.07, 30.69], [1.92, 9.44, 30.07], [-1.97, 9.54, 30.32], [-3.86, 12.4, 29.96]], "largest_force_eV_per_A": 0.044}, "notes_on_the_results": {"warnings": ["The Fermi level has reached r²SCAN's own conduction band, whose carriers hold it back, so the barriers are less sure. The edges are read just behind the relaxed atoms.", "The joined cell has rearranged, moving an atom of F in CsHgF₃ by 1.6 Å, and another search could end elsewhere.", "The crystals have begun to react or mix, and the values include that. These atoms have lost at least half of their shortest bonds to their own crystal, and are bonded to the other: 1 F of CsHgF₃ (from Hg to Nb).", "Alone, the slab of NbSe₃ has rearranged, moving an atom of Se by 1.5 Å. Its bare levels are that slab's, and the work is measured against it."]}, "run_times": ["structure search with the learned potential PET-MAD and D3 (197 atoms): 886 s on 16 vCPUs (AMD EPYC).", "r²SCAN+rVV10 potentials and edges of a bulk crystal in our DFT code (5 atoms): 5 s on 16 vCPUs (AMD EPYC).", "HSE06 band edges of a bulk crystal in our DFT code (5 atoms): 5 s on 16 vCPUs (AMD EPYC).", "r²SCAN+rVV10 relaxation of a slab in our DFT code, 7 runs (72 to 197 atoms): 64 to 1,752 s each on 16 vCPUs (AMD EPYC, Intel Xeon).", "r²SCAN+rVV10 single point of a slab in our DFT code, 3 runs (197 atoms): 300 to 474 s each on 60 vCPUs (AMD EPYC, Intel Xeon).", "r²SCAN+rVV10 single point of a slab in our DFT code, 4 runs (72 to 125 atoms): 79 to 334 s each on 16 vCPUs (AMD EPYC, Intel Xeon)."]}